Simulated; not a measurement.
{"material": "Im-3m Ta(110) on P3₁21 Te(10-10)", "family": "metals on semiconductors and insulators", "design": {"substrate": "Te", "film": "Ta", "fit": 1}, "method": "One abrupt interface between two stoichiometric slabs in vacuum, at 0 K, with the film strained to the substrate. Indices are on the axes of each space group's standard setting. Each crystal was relaxed beforehand in r²SCAN+rVV10 in VASP. The learned potential PET-MAD ranked its faces and endings, and with D3 chose the arrangement, and but for magnetic metals and some other magnets set the film's thinning and inner displacements and each slab's far face, which DFT holds as they are. r²SCAN+rVV10 in our DFT code (PAW, 480 eV, dipole correction) relaxed up to 6 Å on each side of the interface, and the same atoms of each slab alone, for up to three pairs of endings. The values are those of the pair with the highest work of separation less the cost of its two cuts, which is the potential's less what the bare slabs gain in DFT. Band edges are those of the unstrained bulk crystals in HSE06, plus any spin–orbit shift from r²SCAN in VASP, lined up by the atoms' potentials in each slab's middle, and followed to the interface along any field there.", "check_against_measurements": {"summary": "The barriers were compared with published measurements on 249 pairs, whatever face was measured and with a pair's two barriers related by its measured gap, and were 0.45 eV off for electrons and 0.53 for holes (root mean square), with the largest misses on wide gaps. Their differences between two substrates under one metal beat predicting none, though for electrons only narrowly without the gaps of over 5 eV, but those between two metals on one substrate didn't: they were 0.44 eV off against 0.38, though 70% of those measured at 0.2 eV or more had the right sign. The works were compared with those of 62 pairs, mostly from liquid drops on ceramics or glass and then raised by 28% (the median by which the solid metals' calculated surface energies exceed their liquids' measured surface tensions), and were 0.76 J/m² too high on average, most of all on nitrides, SiC and diamond, and their differences were worse than predicting none (1.04 against 0.54 J/m²). The dipole is unchecked. Where two metals' barriers were calculated to differ by 0.65 eV or more, the measured difference was typically a third of that, so a ranking of metals is the calculation's, and may not hold in real contacts. The 25 electron barriers that were calculated at 0.6 eV or less, with 1.5 eV or more for holes, were 0.5 eV too low on average. About a fifth of the library was added after this comparison: most of its magnets, ordered alloys and semimetals, every crystal of over 24 atoms, and those with Pr, Nd or a noble gas. Eleven electron barriers with those metals, seven of them Cr's, were then 0.77 eV off, or 0.43 without Cr on BN, which was 2.2 eV too low. Three more were stopped unfinished.", "properties": {"electron barrier": {"bar": "missed, with an error in a change of substrate of 0.63 eV, against a bar of 0.40 and 1.31 for predicting no change", "least_change_taken_as_resolved": "0.65 eV"}, "hole barrier": {"bar": "missed, with an error in a change of substrate of 0.80 eV, against a bar of 0.40 and 1.71 for predicting no change", "least_change_taken_as_resolved": "0.8 eV"}}, "failed": {"a barrier's change between two metals on one substrate": "an error of 0.44 eV, against a bar of 0.40 and 0.38 for predicting no change", "work of separation": "an error in a change of 1.04 J/m², against a bar of 0.45 and 0.54 for predicting no change"}}, "known_limit": "Against measurements of liquid metals on crystals with a gap, this method's works of separation did worse than predicting no change. They are those of ideal, clean faces, and can be many times the measured ones, above all on diamond, SiC and nitrides.", "warnings": ["Nothing tests how far the two crystals would react in time, or whether this interface could be grown. Other faces, endings or oxygen contents can give very different values."], "caution": "Some of these results are doubtful; see the notes after them.", "substrate": {"formula": "Te", "space_group": "P3_121", "lattice_lengths_A": [4.467, 4.467, 5.95], "face": "(10-10)", "cells_in_the_ending": 1, "outer_planes_before_relaxing": "Te, Te at 1.0 Å, Te at 2.1 Å", "hse06_gap_eV": 0.41, "r2scan_rvv10_gap_without_spin_orbit_coupling_eV": 0.34, "spin_orbit_coupling_included": true, "bare_ionisation_energy_eV": 4.7, "bare_electron_affinity_eV": 4.29}, "film": {"formula": "Ta", "space_group": "Im-3m", "lattice_lengths_A": [3.294, 3.294, 3.294], "face": "(110)", "cells_in_the_ending": 1, "outer_planes_before_relaxing": "Ta, Ta at 2.3 Å", "note": "The lattice lengths are the unstrained crystal's, and the bare levels the strained film's.", "bare_work_function_eV": 4.99}, "fit": "14 cells of Ta(110) on 4 of Te(10-10), with [3-3-5] along [2-42-3], in 106.3 Å² and 142 atoms; the film is strained by +1.3% and −2.3% in the plane and +0.9% along its normal", "values": {"electron_barrier_eV": 0.42, "hole_barrier_eV": -0.01, "work_of_separation_J_per_m2": 3.1, "shortest_distance_across_A": 2.67, "interface_dipole_eV": 0.28}, "standard_errors": {"electron_barrier_eV": 0.2, "hole_barrier_eV": 0.2, "interface_dipole_eV": 0.2}, "definitions": {"electron_barrier_eV": "The substrate's conduction edge less the Fermi level.", "hole_barrier_eV": "The Fermi level less the substrate's valence edge.", "work_of_separation_J_per_m2": "The energy to part the interface into two relaxed slabs, with the film still strained.", "shortest_distance_across_A": "The shortest distance between an atom of the substrate and one of the film.", "interface_dipole_eV": "How far joining raises the film's levels against the substrate's, from where a common vacuum level puts them.", "standard_errors": "Rough allowances for tied endings, a field in a slab, charge in r²SCAN's bands or a semimetal's gap on the k-mesh. They aren't statistical, and leave out the method's own error."}, "search": ["the learned potential PET-MAD, with D3's dispersion, relaxed 32 placings, and has a work of separation of 3.06 J/m² for this one", "Te ends, before relaxing and in one cell of its face, in Te, Te at 1.0 Å, Te at 2.1 Å"], "other_endings": [], "bonding": "shortest distance across 2.67 Å (Ta–Te, the film's atom first); contacts within 1.17 times their covalent radii and 0.7 Å of both atoms' shortest: Ta–Te 24.5 per nm² at 2.67–3.24 Å", "structure": {"cell_A": [[8.933, 5.95, 0.0], [-8.933, 5.95, 0.0], [0.0, 0.0, 48.0]], "symbols": "Te Te Te Te Te Te Te Te Te Te Te Te Te Te Te Te Te Te Te Te Te Te Te Te Te Te Te Te Te Te Te Te Te Te Te Te Te Te Te Te Te Te Te Te Te Te Te Te Te Te Te Te Te Te Te Te Te Te Te Te Te Te Te Te Te Te Te Te Te Te Te Te Ta Ta Ta Ta Ta Ta Ta Ta Ta Ta Ta Ta Ta Ta Ta Ta Ta Ta Ta Ta Ta Ta Ta Ta Ta Ta Ta Ta Ta Ta Ta Ta Ta Ta Ta Ta Ta Ta Ta Ta Ta Ta Ta Ta Ta Ta Ta Ta Ta Ta Ta Ta Ta Ta Ta Ta Ta Ta Ta Ta Ta Ta Ta Ta Ta Ta Ta Ta Ta Ta", "substrate_atoms": 72, "positions_from_the_learned_potential_A": [[-1.72, 5.84, 7.4], [-3.4, 7.85, 8.31], [-1.65, 9.83, 9.42], [-3.89, 5.94, 11.32], [-1.18, 7.93, 12.33], [5.06, 3.97, 13.36], [-1.64, 5.95, 15.17], [-3.42, 7.93, 16.2], [-1.64, 9.92, 17.22], [-3.87, 5.95, 19.04], [-1.18, 7.93, 20.07], [5.06, 3.97, 21.09], [-1.64, 5.95, 22.91], [-3.42, 7.93, 23.93], [-1.19, 10.47, 25.22], [-4.26, 6.72, 26.28], [-3.47, 8.55, 29.1], [3.93, 6.07, 29.26], [-6.18, 5.84, 7.4], [1.07, 1.9, 8.31], [2.82, 3.88, 9.42], [-8.36, 5.94, 11.32], [-5.65, 7.93, 12.33], [0.59, 3.97, 13.36], [-6.11, 5.95, 15.17], [1.05, 1.98, 16.2], [2.83, 3.97, 17.22], [-8.34, 5.95, 19.04], [-5.65, 7.93, 20.07], [0.59, 3.97, 21.09], [-6.11, 5.95, 22.91], [1.05, 1.98, 23.93], [3.29, 4.52, 25.22], [0.14, 0.9, 26.28], [1.98, 2.98, 29.04], [-0.81, 4.9, 29.06], [2.75, 5.84, 7.4], [1.07, 7.85, 8.31], [2.82, 9.83, 9.42], [0.57, 5.94, 11.32], [3.28, 7.93, 12.33], [0.59, 9.92, 13.36], [2.83, 5.95, 15.17], [1.05, 7.93, 16.2], [2.83, 9.92, 17.22], [0.59, 5.95, 19.04], [3.28, 7.93, 20.07], [0.59, 9.92, 21.09], [2.83, 5.95, 22.91], [1.05, 7.93, 23.93], [-5.68, 4.47, 25.19], [0.21, 6.7, 26.27], [0.02, 8.56, 29.21], [7.48, 6.17, 29.1], [7.22, 5.84, 7.4], [5.54, 7.85, 8.31], [-1.65, 3.88, 9.42], [5.04, 5.94, 11.32], [-1.18, 1.98, 12.33], [-3.87, 3.97, 13.36], [7.29, 5.95, 15.17], [5.52, 7.93, 16.2], [-1.64, 3.97, 17.22], [5.06, 5.95, 19.04], [-1.18, 1.98, 20.07], [-3.87, 3.97, 21.09], [7.29, 5.95, 22.91], [5.52, 7.93, 23.93], [-1.2, 4.45, 25.16], [4.68, 6.82, 26.3], [-4.05, 3.8, 29.07], [-6.89, 5.59, 29.09], [0.75, 3.91, 40.6], [2.34, 3.7, 38.37], [0.74, 3.91, 36.0], [2.32, 3.7, 33.62], [0.66, 3.91, 31.29], [2.02, 1.36, 40.6], [-5.32, 7.1, 38.37], [2.02, 1.36, 36.0], [-5.3, 7.1, 33.64], [2.02, 1.35, 31.36], [2.66, 6.04, 40.6], [4.25, 5.83, 38.37], [2.66, 6.04, 36.0], [4.26, 5.81, 33.63], [2.49, 6.04, 31.52], [3.94, 3.49, 40.6], [-3.4, 9.23, 38.37], [3.93, 3.49, 36.0], [-3.43, 9.22, 33.58], [3.84, 3.51, 31.19], [-3.72, 6.89, 40.6], [-2.13, 6.68, 38.37], [-3.72, 6.89, 36.0], [-2.12, 6.7, 33.63], [-3.71, 6.92, 31.35], [-2.44, 4.34, 40.6], [-0.85, 4.13, 38.37], [-2.45, 4.34, 36.0], [-0.87, 4.12, 33.64], [-2.44, 4.35, 31.3], [4.57, 8.16, 40.6], [-2.77, 2.0, 38.37], [4.57, 8.16, 36.0], [-2.77, 1.99, 33.63], [4.54, 8.11, 31.31], [5.85, 5.61, 40.6], [7.44, 5.4, 38.37], [5.85, 5.61, 36.0], [7.46, 5.41, 33.58], [5.81, 5.59, 31.27], [-1.81, 9.01, 40.6], [-0.21, 8.8, 38.37], [-1.81, 9.01, 36.0], [-0.22, 8.82, 33.62], [-1.8, 9.04, 31.28], [-0.53, 6.46, 40.6], [1.06, 6.25, 38.37], [-0.53, 6.46, 36.0], [1.01, 6.28, 33.73], [-0.49, 6.53, 31.3], [-1.17, 1.79, 40.6], [0.42, 1.58, 38.37], [-1.17, 1.79, 36.0], [0.41, 1.58, 33.65], [-1.18, 1.78, 31.36], [0.11, 11.14, 40.6], [-7.23, 4.98, 38.37], [0.1, 11.14, 36.0], [-7.22, 4.99, 33.62], [0.17, 11.13, 31.19], [1.38, 8.59, 40.6], [2.98, 8.38, 38.37], [1.38, 8.59, 36.0], [3.01, 8.36, 33.71], [1.53, 8.63, 31.45], [-5.63, 4.76, 40.6], [-4.04, 4.55, 38.37], [-5.64, 4.76, 36.0], [-4.01, 4.56, 33.65], [-5.53, 4.76, 31.33]], "relaxed_positions_A": [[-1.72, 5.84, 7.4], [-3.4, 7.85, 8.31], [-1.65, 9.83, 9.42], [-3.89, 5.94, 11.32], [-1.18, 7.93, 12.33], [5.06, 3.97, 13.36], [-1.64, 5.95, 15.17], [-3.42, 7.93, 16.2], [-1.64, 9.92, 17.22], [-3.87, 5.95, 19.04], [-1.18, 7.93, 20.07], [5.06, 3.97, 21.09], [-1.64, 5.95, 22.91], [-3.42, 7.93, 23.93], [-1.21, 10.46, 25.18], [-4.16, 6.66, 26.23], [-3.47, 8.56, 29.13], [3.94, 6.06, 29.31], [-6.18, 5.84, 7.4], [1.07, 1.9, 8.31], [2.82, 3.88, 9.42], [-8.36, 5.94, 11.32], [-5.65, 7.93, 12.33], [0.59, 3.97, 13.36], [-6.11, 5.95, 15.17], [1.05, 1.98, 16.2], [2.83, 3.97, 17.22], [-8.34, 5.95, 19.04], [-5.65, 7.93, 20.07], [0.59, 3.97, 21.09], [-6.11, 5.95, 22.91], [1.05, 1.98, 23.93], [3.28, 4.49, 25.16], [0.22, 0.87, 26.25], [1.95, 2.98, 29.1], [-0.82, 4.97, 29.11], [2.75, 5.84, 7.4], [1.07, 7.85, 8.31], [2.82, 9.83, 9.42], [0.57, 5.94, 11.32], [3.28, 7.93, 12.33], [0.59, 9.92, 13.36], [2.83, 5.95, 15.17], [1.05, 7.93, 16.2], [2.83, 9.92, 17.22], [0.59, 5.95, 19.04], [3.28, 7.93, 20.07], [0.59, 9.92, 21.09], [2.83, 5.95, 22.91], [1.05, 7.93, 23.93], [-5.69, 4.44, 25.14], [0.31, 6.66, 26.22], [-0.01, 8.59, 29.25], [7.49, 6.16, 29.14], [7.22, 5.84, 7.4], [5.54, 7.85, 8.31], [-1.65, 3.88, 9.42], [5.04, 5.94, 11.32], [-1.18, 1.98, 12.33], [-3.87, 3.97, 13.36], [7.29, 5.95, 15.17], [5.52, 7.93, 16.2], [-1.64, 3.97, 17.22], [5.06, 5.95, 19.04], [-1.18, 1.98, 20.07], [-3.87, 3.97, 21.09], [7.29, 5.95, 22.91], [5.52, 7.93, 23.93], [-1.21, 4.42, 25.11], [4.77, 6.78, 26.26], [-4.02, 3.72, 29.12], [-6.87, 5.53, 29.16], [0.75, 3.92, 40.63], [2.34, 3.71, 38.4], [0.74, 3.92, 36.03], [2.33, 3.7, 33.68], [0.64, 3.95, 31.32], [2.02, 1.37, 40.63], [-5.32, 7.11, 38.4], [2.02, 1.37, 36.03], [-5.32, 7.09, 33.71], [2.03, 1.35, 31.37], [2.66, 6.04, 40.63], [4.25, 5.83, 38.4], [2.66, 6.04, 36.03], [4.26, 5.82, 33.7], [2.48, 6.04, 31.55], [3.94, 3.49, 40.63], [-3.4, 9.23, 38.4], [3.93, 3.49, 36.03], [-3.44, 9.22, 33.66], [3.83, 3.51, 31.25], [-3.72, 6.89, 40.63], [-2.13, 6.68, 38.4], [-3.72, 6.89, 36.03], [-2.15, 6.7, 33.71], [-3.72, 6.92, 31.35], [-2.44, 4.34, 40.63], [-0.85, 4.13, 38.4], [-2.45, 4.34, 36.03], [-0.87, 4.15, 33.71], [-2.43, 4.35, 31.32], [4.58, 8.17, 40.63], [-2.77, 2.01, 38.4], [4.57, 8.17, 36.03], [-2.74, 2.0, 33.72], [4.6, 8.08, 31.36], [5.85, 5.62, 40.63], [7.44, 5.41, 38.4], [5.85, 5.62, 36.03], [7.47, 5.42, 33.66], [5.85, 5.58, 31.32], [-1.81, 9.02, 40.63], [-0.21, 8.81, 38.4], [-1.81, 9.02, 36.03], [-0.22, 8.83, 33.7], [-1.82, 9.06, 31.33], [-0.53, 6.47, 40.63], [1.06, 6.26, 38.4], [-0.53, 6.47, 36.03], [1.01, 6.28, 33.78], [-0.52, 6.57, 31.35], [-1.17, 1.79, 40.63], [0.42, 1.58, 38.4], [-1.17, 1.79, 36.03], [0.43, 1.6, 33.72], [-1.16, 1.78, 31.37], [0.11, 11.14, 40.63], [-7.23, 4.98, 38.4], [0.1, 11.14, 36.03], [-7.22, 4.99, 33.69], [0.16, 11.12, 31.27], [1.38, 8.59, 40.63], [2.98, 8.38, 38.4], [1.38, 8.59, 36.03], [3.0, 8.37, 33.75], [1.53, 8.64, 31.46], [-5.63, 4.77, 40.63], [-4.04, 4.56, 38.4], [-5.64, 4.77, 36.03], [-4.02, 4.54, 33.72], [-5.5, 4.72, 31.37]], "largest_force_eV_per_A": 0.075}, "notes_on_the_results": {"warnings": ["The Fermi level has reached r²SCAN's own valence band, whose carriers hold it back, so the barriers are less sure. The edges are read just behind the relaxed atoms.", "A negative barrier's size isn't reliable, since the edges were corrected after the charge had settled, and the k-mesh misses the band's extremum. It means that there is little or no barrier, and that the other is about the gap.", "The joined cell has rearranged, moving an atom of Te in Te by 3.7 Å, and another search could end elsewhere."]}, "run_times": ["structure search with the learned potential PET-MAD and D3 (142 atoms): 176 s on 16 vCPUs (Intel Xeon).", "r²SCAN+rVV10 potentials and edges of a bulk crystal in our DFT code (3 atoms): 4 s on 16 vCPUs (AMD EPYC).", "HSE06 band edges of a bulk crystal in our DFT code (3 atoms): 7 s on 16 vCPUs (AMD EPYC).", "r²SCAN+rVV10 relaxation of a slab in our DFT code, 3 runs (70 to 142 atoms): 66 to 379 s each on 16 vCPUs (AMD EPYC).", "r²SCAN+rVV10 single point of a slab in our DFT code (142 atoms): 675 s on 60 vCPUs (Intel Xeon).", "r²SCAN+rVV10 single point of a slab in our DFT code, 2 runs (70 to 72 atoms): 78 to 89 s each on 16 vCPUs (AMD EPYC)."]}